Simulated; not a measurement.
{"formula": "Au4Ga3Sn", "space_group": "Pmm2", "property": "Bader charges", "method": {"name": "r²SCAN, with Bader's analysis of the density", "program": "our DFT code", "known_error": "In our tests on over 100 crystals, our DFT code's and VASP's mean charges of an element differed by 0.01 e in the median, and by about 0.3 e at most, in perchlorates, where our DFT code's match a calculation with all the electrons."}, "notes": ["Sites are numbered by element in the order of the structure's list, and are given only where an element's atoms differ by 0.05 e or more.", "A Bader charge is not an oxidation state: in a salt it's usually smaller, and in an alloy it also counts how the atoms share the space.", "Our own script averages the atoms' charges, and gives any maximum of the density on a bond between two like atoms of a non-metal or metalloid to those atoms.", "Electrons between the atoms, as in an electride, count as an atom's unless the density has a maximum there.", "The values leave out spin–orbit coupling."], "caution": "The crystal's structure or ground state is in some doubt; see the notes after the results.", "structure": {"cell": {"a": 3.563, "b": 4.031, "c": 10.577}, "sites": [["Au", "1a", 0, 0, 0], ["Au", "1b", 0, 0.5, 0.1999], ["Au", "1c", 0.5, 0, 0.4852], ["Au", "1d", 0.5, 0.5, 0.6767], ["Ga", "1a", 0, 0, 0.7276], ["Ga", "1b", 0, 0.5, 0.4454], ["Ga", "1c", 0.5, 0, 0.2398], ["Sn", "1d", 0.5, 0.5, 0.9343]], "relaxed_in": "r²SCAN", "starting_structure": "a guess, made by putting other elements into another crystal's structure, and relaxing or resizing it with learned potentials"}, "values": {"mean_charges_e": {"Au": -0.69, "Ga": 0.65, "Sn": 0.82}, "charges_of_unlike_sites_e": {"Au1": -0.73, "Au2": -0.67, "Au3": -0.67, "Au4": -0.69, "Ga1": 0.59, "Ga2": 0.68, "Ga3": 0.67}, "mean_basin_volumes_Å3": {"Au": 22.3, "Ga": 14.7, "Sn": 18.8}}, "ground_state": {"method": "r²SCAN", "program": "our DFT code", "energy_above_hull_meV_per_atom": 78, "magnetic_order": "none"}, "repeats": [{"of": "Bader's analysis", "report": ["The program critic2 divided VASP's r²SCAN density of our DFT code's structure among the atoms by Bader's method.", "Bader charges, in e, as each element's mean: Au −0.69, Ga +0.65 and Sn +0.83.", "Where an element's atoms differ, their charges by site are: Au1 −0.74, Au2 −0.67, Au3 −0.67, Au4 −0.69, Ga1 +0.59, Ga2 +0.68 and Ga3 +0.67."]}], "notes_on_the_results": {"notes": ["The remaining notes are on the crystal's structure and ground state.", "The crystal's relaxation moved far from the starting structure."]}, "run_times": {"this_property": ["Our DFT code, r²SCAN single point with Bader charges (8 atoms, 540 k-points): 60 s on 4 vCPUs (AMD EPYC)."]}}